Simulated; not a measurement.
{"subject": "Diffusion of H along the coincidence interface of Mo(110) with Ta-terminated WC-type TaN(0001)", "series": ["Solutes and the host's own atoms diffusing along the coincidence interface of Mo(110) with Ta-terminated WC-type TaN(0001), in which the moving element changes", "Diffusion of H along interfaces of Mo (bcc), in which the liner or cap changes"], "method": "Plane-wave PAW r²SCAN, at a cutoff of 510 eV, with no spin–orbit coupling, zero-point energy, tunnelling or entropy. The periodic cell has 188 sites and one defect, 7.7 Å from its images. Its size is fixed, as are the atoms at its second interface, 13.5 Å away through the Mo and 11.1 Å on the other side. The perfect crystal's cell has 128 sites, and meshes that are about as dense. A learned potential proposed the defect's forms and the hops between them, some of several atoms at once, from 4.5 Å into the Mo, where heights are negative, to 1.0 Å beyond the interface. The guest wasn't tried on the sites of the TaN or inside that, where it may lie lower. An optimiser of ours then relaxed on r²SCAN's forces the forms that might be lowest, and the forms and saddles of the lowest routes, aiming at 0.03 eV/Å, on 3 k-points and with a Gaussian smearing of 0.25 eV. Those runs had no spin. Hops in which atoms pass from site to site in a ring round the cell were left out. Each relaxed hop was traced from end to end, in steps that move no atom by more than about 0.7 Å, so a short one may have no points but its ends and its top. No frequencies were calculated. Each energy is a single point on 23 k-points, with a search for lower electronic states, extrapolated from a smearing of 0.15 eV. There the program solves a few k-points and interpolates to the rest, and the search's trials take a coarser mesh. The other methods are such single points on r²SCAN's deciding structures, on 23 k-points, scaled to their own volume of Mo: PBEsol (480 eV, lengths × 0.9932) and RPBE (480 eV, lengths × 1.008). Lengths, charges and moments are r²SCAN's. A route is a chain of hops that carries H on without end, at least partly along the named direction, and its migration barrier is its highest point over that defect's lowest form. Each activation energy counts from the lowest state in its own cell, so where the interface binds the mover it can have a higher one than the crystal and still carry more. An activation energy adds the cost of forming that defect from the lowest state of H in the same cell, with the host's atoms taken from or given to the perfect crystal. H was made to travel only as an interstitial.", "known_errors": "In random cases without a gap, a second search, twice as hard and on another potential, changed the easiest direction's value by 0.03 eV on average (2% of the mean value), and by over 0.1 eV in 4 of 32, and the other direction's by 0.02 eV on average (1% of the mean value), and by over 0.1 eV in 3 of 32. In tests, mostly of metals' grain boundaries, a new search in a cell of about twice the area changed the easiest direction's value by 0.15 eV on average (8% of the mean value), and by over 0.1 eV in 7 of 12, and the other direction's by 0.13 eV on average (6% of the mean value), and by over 0.1 eV in 3 of 11. One ordered boundary or interface at 0 K isn't a real one, which is more disordered and has many routes.", "lab_check": "This sort missed its lab check, of activation energies along wires' interfaces. Differences between liners or caps were off by 0.39 eV, or 128% of their measured size. Real liners and caps are often amorphous, and ours are crystals.", "clean_interface": {"method": "r²SCAN", "surface_cells_of_wire_and_partner": [15, 14], "angle_between_their_shortest_lattice_vectors_deg": 0.4, "wire_strain_percent": 0, "partner_principal_strains_percent": [1.4, -0.7], "wire_thickness_A": 13.5, "partner_thickness_A": 11.0, "wire_atoms_in_a_full_layer": 15, "wire_atoms_added_at_the_interface": 0, "wires_outer_layers": [{"atoms": 15, "spacing_from_the_partners_first_layer_A": 2.37}], "pairs_across_the_interface": {"Mo-N": {"shortest_A": 3.87}, "Mo-Ta": {"shortest_A": 2.72, "within_3.89_A": {"pairs_per_nm2": 53.2, "mean_A": 3.09}}}, "work_of_separation_J_m2": 5.8, "work_of_parting_one_layer_within_the_wire_J_m2": 6.04, "found_by": "learned potentials' searches over translations and the number of the wire's atoms, with the lowest forms relaxed in r²SCAN. The orientation and termination were chosen, and the interface was kept sharp."}, "in_the_perfect_crystal": [{"defect": "H on a site", "searched": {"PET-MAD": {"starts": 5, "forms": 1}, "r²SCAN": {"forms": 1}}, "forms": [{"form": "A", "H": {"neighbours_A": {"Mo": [1.88, 2.21, 2.23, 2.26, 2.28]}, "next_atom_beyond_those_A": 3.34, "Voronoi_volume_A3": 13.6, "from_the_nearest_Mo_site_A": 1.26, "Bader_charge_e": -0.41}, "over_the_lowest_form_eV": {"r²SCAN": 0.0}}], "lowest_form_over_the_lowest_state_of_H_here_eV": {"r²SCAN": 2.03, "PBEsol": 1.92, "RPBE": 1.8}}, {"defect": "H as an interstitial", "searched": {"PET-MAD": {"starts": 18, "forms": 1, "paths": 12}, "r²SCAN": {"forms": 1, "paths": 2, "further_tops_looked_at": 1}}, "forms": [{"form": "A", "H": {"neighbours_A": {"Mo": [1.83, 1.83, 1.83, 1.83]}, "next_atom_beyond_those_A": 2.85, "Voronoi_volume_A3": 8.8, "Bader_charge_e": -0.56}, "over_the_lowest_form_eV": {"r²SCAN": 0.0}}], "lowest_form_over_the_lowest_state_of_H_here_eV": {"r²SCAN": 0.0, "PBEsol": 0.0, "RPBE": 0.0}, "main_hops": [{"hop": 1, "between_forms": ["A", "A"], "atoms_that_move_A": [["H", 1.11]], "H_at_the_top": {"neighbours_A": {"Mo": [1.77, 1.77, 1.82]}, "next_atom_beyond_those_A": 2.28, "Voronoi_volume_A3": 8.8, "Bader_charge_e": -0.54}, "top_over_its_two_ends_eV": {"r²SCAN": [0.17, 0.17]}, "top_over_the_lowest_form_eV": {"r²SCAN": 0.17}}], "lowest_route_in_any_direction": {"hops_in_a_repeat": 3, "repeat_A": 2.74, "highest_hop": 1, "migration_barrier_eV": {"r²SCAN": 0.17, "PBEsol": 0.16, "RPBE": 0.16}}}], "at_the_interface": [{"defect": "H on a site", "searched": {"PET-MAD": {"starts": 46, "forms": 32}, "r²SCAN": {"forms": 6}}, "forms": [{"form": "A", "H": {"height_A": -0.75, "neighbours_A": {"Mo": [1.88, 2.01], "Ta": [1.97]}, "next_atom_beyond_those_A": 2.91, "Voronoi_volume_A3": 14.6, "from_the_nearest_Mo_site_A": 1.28, "Bader_charge_e": -0.47}, "over_the_lowest_form_eV": {"r²SCAN": 0.0}}, {"form": "B", "H": {"height_A": -0.72, "neighbours_A": {"Mo": [1.87, 2.06], "Ta": [2.0]}, "next_atom_beyond_those_A": 2.92, "Voronoi_volume_A3": 14.6, "from_the_nearest_Mo_site_A": 1.16, "Bader_charge_e": -0.46}, "over_the_lowest_form_eV": {"r²SCAN": 0.03}}], "lowest_form_over_the_lowest_state_of_H_here_eV": {"r²SCAN": 2.54, "PBEsol": 2.53, "RPBE": 2.3}}, {"defect": "H as an interstitial", "searched": {"PET-MAD": {"starts": 224, "forms": 119, "paths": 786}, "r²SCAN": {"forms": 22, "paths": 23, "further_tops_looked_at": 25}}, "forms": [{"form": "A", "H": {"height_A": 0.17, "neighbours_A": {"Ta": [1.99, 1.99, 2.07], "Mo": [2.03, 2.1]}, "next_atom_beyond_those_A": 2.55, "Voronoi_volume_A3": 9.5, "Bader_charge_e": -0.65}, "over_the_lowest_form_eV": {"r²SCAN": 0.0}}, {"form": "B", "H": {"height_A": 0.17, "neighbours_A": {"Ta": [2.0, 2.01, 2.04], "Mo": [2.03, 2.1]}, "next_atom_beyond_those_A": 2.52, "Voronoi_volume_A3": 9.4, "Bader_charge_e": -0.65}, "over_the_lowest_form_eV": {"r²SCAN": 0.01}}, {"form": "C", "H": {"height_A": 0.25, "neighbours_A": {"Ta": [1.96, 1.96, 2.03], "Mo": [1.99, 2.27]}, "next_atom_beyond_those_A": 2.65, "Voronoi_volume_A3": 9.6, "Bader_charge_e": -0.66}, "over_the_lowest_form_eV": {"r²SCAN": 0.07}}, {"form": "D", "H": {"height_A": 0.07, "neighbours_A": {"Mo": [1.97, 2.0, 2.55], "Ta": [2.02, 2.07, 2.12], "N": [2.58]}, "next_atom_beyond_those_A": 3.3, "Voronoi_volume_A3": 9.3, "Bader_charge_e": -0.57}, "over_the_lowest_form_eV": {"r²SCAN": 0.21}}, {"form": "E", "H": {"height_A": 0.51, "neighbours_A": {"Ta": [1.88, 1.89, 1.9], "Mo": [1.88]}, "next_atom_beyond_those_A": 2.64, "Voronoi_volume_A3": 9.9, "Bader_charge_e": -0.71}, "over_the_lowest_form_eV": {"r²SCAN": 0.23}}, {"form": "F", "H": {"height_A": 0.42, "neighbours_A": {"Ta": [1.9, 1.91, 1.92], "Mo": [1.92]}, "next_atom_beyond_those_A": 2.58, "Voronoi_volume_A3": 9.3, "Bader_charge_e": -0.7}, "over_the_lowest_form_eV": {"r²SCAN": 0.27}}, {"form": "G", "H": {"height_A": 0.07, "neighbours_A": {"Mo": [1.9, 2.06], "Ta": [1.99, 2.09, 2.14]}, "next_atom_beyond_those_A": 2.52, "Voronoi_volume_A3": 9.2, "Bader_charge_e": -0.57}, "over_the_lowest_form_eV": {"r²SCAN": 0.32}}, {"form": "H", "H": {"height_A": 0.53, "neighbours_A": {"Mo": [1.87], "Ta": [1.87, 1.88, 1.88]}, "next_atom_beyond_those_A": 2.65, "Voronoi_volume_A3": 9.6, "Bader_charge_e": -0.73}, "over_the_lowest_form_eV": {"r²SCAN": 0.35}}, {"form": "I", "H": {"height_A": -0.61, "neighbours_A": {"Mo": [1.83, 1.83, 1.85], "Ta": [1.85]}, "next_atom_beyond_those_A": 2.87, "Voronoi_volume_A3": 9.5, "Bader_charge_e": -0.61}, "over_the_lowest_form_eV": {"r²SCAN": 0.44}}, {"form": "J", "H": {"height_A": 0.39, "neighbours_A": {"Mo": [1.77], "Ta": [1.9, 1.92, 1.94], "N": [2.3]}, "next_atom_beyond_those_A": 2.95, "Voronoi_volume_A3": 9.7, "Bader_charge_e": -0.62}, "over_the_lowest_form_eV": {"r²SCAN": 0.45}}, {"form": "K", "H": {"height_A": 0.37, "neighbours_A": {"Mo": [1.78], "Ta": [1.91, 1.94, 1.94], "N": [2.32]}, "next_atom_beyond_those_A": 2.83, "Voronoi_volume_A3": 9.6, "Bader_charge_e": -0.62}, "over_the_lowest_form_eV": {"r²SCAN": 0.45}}, {"form": "L", "H": {"height_A": 0.39, "neighbours_A": {"Mo": [1.77], "Ta": [1.9, 1.92, 1.92], "N": [2.3]}, "next_atom_beyond_those_A": 2.9, "Voronoi_volume_A3": 9.6, "Bader_charge_e": -0.63}, "over_the_lowest_form_eV": {"r²SCAN": 0.49}}, {"form": "M", "H": {"height_A": 0.37, "neighbours_A": {"Mo": [1.77], "Ta": [1.89, 1.93, 1.93]}, "next_atom_beyond_those_A": 2.31, "Voronoi_volume_A3": 9.0, "Bader_charge_e": -0.64}, "over_the_lowest_form_eV": {"r²SCAN": 0.64}}], "lowest_form_over_the_lowest_state_of_H_here_eV": {"r²SCAN": 0.0, "PBEsol": 0.0, "RPBE": 0.0}, "main_hops": [{"hop": 1, "between_forms": ["A", "J"], "atoms_that_move_A": [["H", 1.69]], "H_at_the_top": {"height_A": 0.34, "neighbours_A": {"Mo": [1.73], "Ta": [1.8, 1.8]}, "next_atom_beyond_those_A": 2.44, "Voronoi_volume_A3": 9.9, "Bader_charge_e": -0.65}, "top_over_its_two_ends_eV": {"r²SCAN": [0.69, 0.24]}, "top_over_the_lowest_form_eV": {"r²SCAN": 0.69}}, {"hop": 2, "between_forms": ["A", "L"], "atoms_that_move_A": [["H", 1.69]], "H_at_the_top": {"height_A": 0.26, "neighbours_A": {"Mo": [1.73], "Ta": [1.8, 1.82]}, "next_atom_beyond_those_A": 2.47, "Voronoi_volume_A3": 9.9, "Bader_charge_e": -0.63}, "top_over_its_two_ends_eV": {"r²SCAN": [0.69, 0.21]}, "top_over_the_lowest_form_eV": {"r²SCAN": 0.69}}, {"hop": 3, "between_forms": ["F", "M"], "atoms_that_move_A": [["H", 1.68]], "H_at_the_top": {"height_A": 0.25, "neighbours_A": {"Mo": [1.77], "Ta": [1.84, 1.87]}, "next_atom_beyond_those_A": 2.28, "Voronoi_volume_A3": 9.1, "Bader_charge_e": -0.63}, "top_over_its_two_ends_eV": {"r²SCAN": [0.43, 0.06]}, "top_over_the_lowest_form_eV": {"r²SCAN": 0.7}}, {"hop": 4, "between_forms": ["B", "L"], "atoms_that_move_A": [["H", 1.66]], "H_at_the_top": {"height_A": 0.3, "neighbours_A": {"Mo": [1.74], "Ta": [1.81, 1.81]}, "next_atom_beyond_those_A": 2.46, "Voronoi_volume_A3": 9.8, "Bader_charge_e": -0.64}, "top_over_its_two_ends_eV": {"r²SCAN": [0.7, 0.22]}, "top_over_the_lowest_form_eV": {"r²SCAN": 0.71}}, {"hop": 5, "between_forms": ["C", "K"], "atoms_that_move_A": [["H", 1.69]], "H_at_the_top": {"height_A": 0.37, "neighbours_A": {"Mo": [1.72], "Ta": [1.79, 1.8]}, "next_atom_beyond_those_A": 2.42, "Voronoi_volume_A3": 10.0, "Bader_charge_e": -0.65}, "top_over_its_two_ends_eV": {"r²SCAN": [0.64, 0.25]}, "top_over_the_lowest_form_eV": {"r²SCAN": 0.71}}, {"hop": 6, "between_forms": ["D", "E"], "atoms_that_move_A": [["H", 1.74]], "H_at_the_top": {"height_A": 0.32, "neighbours_A": {"Mo": [1.74], "Ta": [1.8, 1.81]}, "next_atom_beyond_those_A": 2.47, "Voronoi_volume_A3": 9.8, "Bader_charge_e": -0.65}, "top_over_its_two_ends_eV": {"r²SCAN": [0.5, 0.48]}, "top_over_the_lowest_form_eV": {"r²SCAN": 0.71}}, {"hop": 7, "between_forms": ["H", "G"], "atoms_that_move_A": [["H", 1.61]], "H_at_the_top": {"height_A": 0.24, "neighbours_A": {"Mo": [1.77], "Ta": [1.82, 1.85]}, "next_atom_beyond_those_A": 2.37, "Voronoi_volume_A3": 9.4, "Bader_charge_e": -0.68}, "top_over_its_two_ends_eV": {"r²SCAN": [0.36, 0.39]}, "top_over_the_lowest_form_eV": {"r²SCAN": 0.71}}, {"hop": 8, "between_forms": ["B", "I"], "atoms_that_move_A": [["H", 1.66]], "H_at_the_top": {"height_A": -0.34, "neighbours_A": {"Mo": [1.76, 1.77], "Ta": [1.8]}, "next_atom_beyond_those_A": 2.4, "Voronoi_volume_A3": 9.8, "Bader_charge_e": -0.59}, "top_over_its_two_ends_eV": {"r²SCAN": [0.72, 0.3]}, "top_over_the_lowest_form_eV": {"r²SCAN": 0.74}}], "lowest_route_along_[-111]": {"hops_in_a_repeat": 15, "repeat_A": {"[-111]": 13.64, "[1-12]": 7.72}, "highest_hop": 8, "migration_barrier_eV": {"r²SCAN": 0.74, "PBEsol": 0.76, "RPBE": 0.67}}, "lowest_route_along_[1-12]": {"hops_in_a_repeat": 6, "repeat_A": {"[-111]": 0.0, "[1-12]": 7.72}, "highest_hop": 5, "migration_barrier_eV": {"r²SCAN": 0.71, "PBEsol": 0.76, "RPBE": 0.67}}}], "result": {"in the perfect crystal": {"carried_in_r²SCAN_by": "H as an interstitial", "activation_energy_eV": {"r²SCAN": 0.17, "PBEsol": 0.16, "RPBE": 0.16}}, "along [-111]": {"carried_in_r²SCAN_by": "H as an interstitial", "activation_energy_eV": {"r²SCAN": 0.74, "PBEsol": 0.76, "RPBE": 0.67}}, "along [1-12]": {"carried_in_r²SCAN_by": "H as an interstitial", "activation_energy_eV": {"r²SCAN": 0.71, "PBEsol": 0.76, "RPBE": 0.67}}, "segregation_energy_eV_negative_if_bound": {"r²SCAN": -0.83, "PBEsol": -0.85, "RPBE": -0.76}, "easiest_top_over_the_lowest_state_in_the_perfect_crystal_eV": {"r²SCAN": -0.12, "PBEsol": -0.1, "RPBE": -0.09}, "easiest_direction_less_the_perfect_crystal_eV": {"r²SCAN": 0.54, "PBEsol": 0.59, "RPBE": 0.51}, "agreement": "The methods agree on the sign. In r²SCAN, PBEsol and RPBE the activation energy is higher along the interface. They span 0.08 eV, or 14% of the largest.", "with_the_segregation_energy_counted": {"about": "That difference plus the segregation energy is the change in the activation energy of the flux of H, while it's dilute and in equilibrium with the perfect crystal. A strongly bound one soon fills its sites, and then gains less.", "easiest_direction_less_the_perfect_crystal_eV": {"r²SCAN": -0.29, "PBEsol": -0.26, "RPBE": -0.25}, "agreement": "The methods agree on the sign. In r²SCAN, PBEsol and RPBE that flux has a lower activation energy along the interface. They span 0.04 eV, or 14% of the largest."}, "log10_rates": {"about": "The common logarithm of (kT/h) exp(−E/kT), per second, with that activation energy as E. The prefactor is assumed, and entropies and correlation are left out, so it may be off by a few powers of ten.", "at_100_C": {"easiest direction": {"r²SCAN": 3.3, "PBEsol": 2.6, "RPBE": 3.8, "spread": 1.2}, "perfect crystal": {"r²SCAN": 10.6, "PBEsol": 10.7, "RPBE": 10.7, "spread": 0.1}}, "at_400_C": {"easiest direction": {"r²SCAN": 7.8, "PBEsol": 7.5, "RPBE": 8.1, "spread": 0.6}, "perfect crystal": {"r²SCAN": 11.9, "PBEsol": 11.9, "RPBE": 11.9, "spread": 0.0}}}}, "structures": {"of": "H as an interstitial, at the interface, relaxed in r²SCAN", "cell_A": [[0.0, 7.7175, 0.0], [-13.6428, 0.0, 0.0], [-0.8689, -1.413, 24.5561]], "interface_at_z_A": 12.28, "symbols": "Mo Mo Mo Mo Mo Mo Mo Mo Mo Mo Mo Mo Mo Mo Mo N N N N N N N N N N N N N N Ta Ta Ta Ta Ta Ta Ta Ta Ta Ta Ta Ta Ta Ta Mo Mo Mo Mo Mo Mo Mo Mo Mo Mo Mo Mo Mo Mo Mo Mo Mo Mo Mo Mo Mo Mo Mo Mo Mo Mo Mo Mo Mo Mo Mo Mo Mo Mo Mo Mo Mo Mo Mo Mo Mo Mo Mo Mo Mo Mo Mo Mo Mo Mo Mo Mo Mo Mo Mo Mo Mo Mo Mo Mo Mo Mo Mo Mo Mo Mo Mo Mo Mo Mo Mo Mo Mo Mo Mo Ta Ta Ta Ta Ta Ta Ta Ta Ta Ta Ta Ta Ta Ta N N N N N N N N N N N N N N Ta Ta Ta Ta Ta Ta Ta Ta Ta Ta Ta Ta Ta Ta N N N N N N N N N N N N N N Ta Ta Ta Ta Ta Ta Ta Ta Ta Ta Ta Ta Ta Ta H", "lowest_form_A": [[1.03, -1.68, 24.53], [0.11, -6.86, 24.51], [-0.8, -4.3, 24.51], [3.75, -1.59, 24.49], [2.85, -6.74, 24.52], [1.95, -4.21, 24.54], [6.5, -1.71, 24.45], [5.58, -6.8, 24.46], [4.66, -4.19, 24.46], [9.23, -1.82, 24.5], [8.32, -6.94, 24.47], [7.41, -4.33, 24.46], [11.92, -1.76, 24.55], [11.88, -5.52, 0.0], [10.12, -4.39, 24.54], [12.66, -4.96, 20.65], [9.75, -4.38, 20.65], [6.84, -3.89, 20.66], [3.92, -3.42, 20.68], [0.98, -2.83, 20.67], [11.69, -2.18, 20.65], [8.79, -1.64, 20.65], [5.87, -8.88, 20.66], [2.94, -8.38, 20.68], [0.0, -7.75, 20.65], [10.72, -7.13, 20.65], [7.82, -6.62, 20.65], [4.9, -6.15, 20.67], [1.96, -5.61, 20.68], [12.35, -6.58, 22.11], [9.42, -5.96, 22.14], [6.52, -5.57, 22.13], [3.61, -5.16, 22.14], [0.66, -4.51, 22.12], [11.37, -3.78, 22.12], [8.45, -3.24, 22.14], [5.56, -2.87, 22.14], [2.63, -2.4, 22.14], [-0.32, -1.69, 22.12], [10.4, -8.71, 22.13], [7.48, -8.26, 22.13], [4.59, -7.88, 22.14], [1.64, -7.33, 22.13], [0.99, -1.58, 2.22], [0.08, -6.74, 2.22], [12.82, -4.18, 2.2], [3.72, -1.56, 2.17], [2.81, -6.71, 2.18], [1.9, -4.14, 2.2], [6.45, -1.57, 2.14], [5.54, -6.71, 2.15], [4.63, -4.14, 2.16], [9.16, -1.6, 2.15], [8.26, -6.74, 2.14], [7.35, -4.16, 2.13], [11.9, -1.61, 2.19], [10.98, -6.76, 2.18], [10.07, -4.18, 2.17], [0.08, -2.88, 4.41], [12.8, -0.3, 4.41], [11.89, -5.45, 4.4], [2.82, -2.87, 4.4], [1.91, -0.3, 4.41], [0.99, -5.45, 4.41], [5.53, -2.87, 4.39], [4.63, -0.29, 4.4], [3.72, -5.44, 4.4], [8.25, -2.88, 4.38], [7.34, -0.3, 4.38], [6.44, -5.44, 4.38], [10.98, -2.88, 4.39], [10.07, -0.31, 4.39], [9.16, -5.46, 4.38], [12.81, -4.17, 6.62], [11.89, -1.6, 6.62], [10.97, -6.74, 6.62], [1.9, -4.16, 6.63], [1.0, -1.59, 6.63], [0.08, -6.74, 6.62], [4.63, -4.16, 6.65], [3.72, -1.58, 6.64], [2.81, -6.73, 6.64], [7.34, -4.17, 6.64], [6.44, -1.59, 6.64], [5.53, -6.74, 6.64], [10.06, -4.17, 6.62], [9.15, -1.6, 6.62], [8.25, -6.75, 6.63], [11.9, -5.47, 8.81], [10.99, -2.9, 8.82], [10.07, -8.06, 8.84], [0.98, -5.44, 8.84], [0.07, -2.88, 8.82], [12.81, -8.03, 8.81], [3.72, -5.43, 8.88], [2.82, -2.86, 8.87], [1.9, -8.01, 8.86], [6.44, -5.46, 8.89], [5.54, -2.88, 8.9], [4.63, -8.01, 8.89], [9.16, -5.48, 8.84], [8.25, -2.9, 8.86], [7.34, -8.04, 8.88], [10.97, -6.84, 10.99], [10.05, -4.24, 11.01], [9.17, -1.71, 11.06], [0.07, -6.74, 11.06], [12.8, -4.19, 11.07], [11.88, -1.64, 11.06], [2.8, -6.62, 11.09], [1.9, -4.07, 11.05], [0.99, -1.54, 11.04], [5.54, -6.72, 11.13], [4.62, -4.1, 11.13], [3.71, -1.49, 11.11], [8.27, -6.85, 11.09], [7.37, -4.24, 11.12], [6.46, -1.63, 11.13], [12.36, -6.62, 13.49], [9.41, -5.96, 13.47], [6.51, -5.53, 13.46], [3.61, -5.14, 13.45], [0.66, -4.54, 13.47], [11.36, -3.76, 13.5], [8.44, -3.21, 13.45], [5.55, -2.83, 13.46], [2.64, -2.4, 13.45], [-0.32, -1.72, 13.47], [10.39, -0.99, 13.46], [7.47, -8.22, 13.46], [4.58, -7.85, 13.45], [1.65, -7.35, 13.46], [12.67, -4.97, 14.95], [9.75, -4.37, 14.95], [6.84, -3.88, 14.94], [3.92, -3.4, 14.92], [0.99, -2.84, 14.92], [11.69, -2.18, 14.95], [8.78, -1.62, 14.94], [5.87, -1.15, 14.94], [2.94, -8.38, 14.91], [0.0, -7.76, 14.93], [10.72, -7.13, 14.95], [7.82, -6.6, 14.93], [4.89, -6.14, 14.93], [1.96, -5.62, 14.91], [12.35, -6.63, 16.36], [9.43, -6.06, 16.36], [6.51, -5.54, 16.35], [3.58, -5.04, 16.35], [0.66, -4.46, 16.35], [11.38, -3.86, 16.36], [8.45, -3.31, 16.35], [5.53, -2.8, 16.35], [2.61, -2.28, 16.35], [-0.31, -1.69, 16.35], [10.4, -1.1, 16.36], [7.48, -8.28, 16.35], [4.56, -7.78, 16.35], [1.64, -7.24, 16.35], [12.68, -4.98, 17.8], [9.75, -4.41, 17.8], [6.83, -3.89, 17.8], [3.91, -3.38, 17.8], [0.99, -2.81, 17.8], [11.7, -2.21, 17.8], [8.78, -1.66, 17.8], [5.86, -1.15, 17.8], [2.94, -8.34, 17.8], [0.01, -7.76, 17.8], [10.73, -7.16, 17.8], [7.81, -6.63, 17.8], [4.88, -6.12, 17.8], [1.96, -5.58, 17.8], [12.35, -6.63, 19.24], [9.43, -6.06, 19.24], [6.51, -5.55, 19.24], [3.58, -5.04, 19.24], [0.66, -4.46, 19.24], [11.38, -3.86, 19.24], [8.45, -3.31, 19.24], [5.53, -2.81, 19.24], [2.61, -2.28, 19.24], [-0.32, -1.69, 19.24], [10.4, -8.82, 19.24], [7.48, -8.29, 19.24], [4.56, -7.79, 19.24], [1.64, -7.23, 19.24], [11.04, -5.42, 12.44]], "top_of_the_easiest_route_A": [[1.03, -1.68, 24.53], [0.11, -6.86, 24.51], [-0.8, -4.3, 24.51], [3.75, -1.59, 24.49], [2.85, -6.74, 24.52], [1.95, -4.21, 24.54], [6.5, -1.71, 24.45], [5.58, -6.8, 24.46], [4.66, -4.19, 24.46], [9.23, -1.82, 24.5], [8.32, -6.94, 24.47], [7.41, -4.33, 24.46], [11.92, -1.76, 24.55], [11.88, -5.52, 0.0], [10.12, -4.39, 24.54], [12.66, -4.96, 20.65], [9.75, -4.38, 20.65], [6.84, -3.89, 20.66], [3.92, -3.42, 20.68], [0.98, -2.83, 20.67], [11.69, -2.18, 20.65], [8.79, -1.64, 20.65], [5.87, -8.88, 20.66], [2.94, -8.38, 20.68], [0.0, -7.75, 20.65], [10.72, -7.13, 20.65], [7.82, -6.62, 20.65], [4.9, -6.15, 20.67], [1.96, -5.61, 20.68], [12.35, -6.58, 22.11], [9.42, -5.96, 22.14], [6.52, -5.57, 22.13], [3.61, -5.16, 22.14], [0.66, -4.51, 22.12], [11.37, -3.78, 22.12], [8.45, -3.24, 22.14], [5.56, -2.87, 22.14], [2.63, -2.4, 22.14], [-0.32, -1.69, 22.12], [10.4, -8.71, 22.13], [7.48, -8.26, 22.13], [4.59, -7.88, 22.14], [1.64, -7.33, 22.13], [0.99, -1.58, 2.21], [0.08, -6.74, 2.21], [12.82, -4.18, 2.2], [3.72, -1.56, 2.17], [2.81, -6.71, 2.18], [1.9, -4.14, 2.2], [6.45, -1.57, 2.13], [5.54, -6.71, 2.14], [4.64, -4.14, 2.16], [9.16, -1.6, 2.15], [8.26, -6.74, 2.13], [7.35, -4.16, 2.13], [11.9, -1.61, 2.19], [10.98, -6.76, 2.18], [10.07, -4.18, 2.16], [0.08, -2.88, 4.4], [12.8, -0.31, 4.4], [11.89, -5.46, 4.4], [2.82, -2.87, 4.4], [1.91, -0.3, 4.4], [0.99, -5.45, 4.4], [5.54, -2.87, 4.39], [4.63, -0.3, 4.39], [3.73, -5.44, 4.4], [8.25, -2.88, 4.38], [7.34, -0.3, 4.38], [6.44, -5.44, 4.38], [10.98, -2.89, 4.39], [10.07, -0.32, 4.38], [9.16, -5.46, 4.38], [12.81, -4.17, 6.61], [11.89, -1.6, 6.61], [10.98, -6.75, 6.61], [1.91, -4.17, 6.63], [1.0, -1.6, 6.62], [0.08, -6.74, 6.61], [4.63, -4.16, 6.64], [3.72, -1.59, 6.64], [2.82, -6.73, 6.64], [7.34, -4.17, 6.64], [6.44, -1.6, 6.64], [5.53, -6.74, 6.64], [10.06, -4.18, 6.61], [9.16, -1.61, 6.62], [8.25, -6.75, 6.63], [11.9, -5.48, 8.81], [10.98, -2.92, 8.81], [10.06, -8.06, 8.82], [0.99, -5.45, 8.84], [0.08, -2.89, 8.8], [12.81, -8.04, 8.8], [3.73, -5.44, 8.88], [2.82, -2.86, 8.87], [1.9, -8.01, 8.86], [6.44, -5.46, 8.89], [5.54, -2.88, 8.9], [4.63, -8.02, 8.89], [9.16, -5.49, 8.85], [8.25, -2.91, 8.86], [7.35, -8.05, 8.88], [10.97, -6.8, 11.02], [10.08, -4.28, 11.03], [9.17, -1.72, 11.05], [0.06, -6.76, 11.07], [12.81, -4.22, 11.07], [11.89, -1.67, 10.94], [2.8, -6.64, 11.08], [1.9, -4.08, 11.05], [0.99, -1.56, 11.04], [5.54, -6.73, 11.13], [4.63, -4.11, 11.13], [3.72, -1.5, 11.11], [8.28, -6.85, 11.09], [7.37, -4.25, 11.12], [6.46, -1.63, 11.13], [12.34, -6.6, 13.49], [9.41, -5.94, 13.46], [6.51, -5.53, 13.46], [3.61, -5.14, 13.45], [0.66, -4.54, 13.47], [11.36, -3.81, 13.48], [8.44, -3.21, 13.45], [5.55, -2.84, 13.46], [2.65, -2.4, 13.45], [-0.25, -1.72, 13.5], [10.33, -0.96, 13.48], [7.46, -8.22, 13.46], [4.58, -7.85, 13.45], [1.65, -7.34, 13.46], [12.66, -4.97, 14.94], [9.75, -4.37, 14.94], [6.84, -3.87, 14.94], [3.92, -3.4, 14.92], [1.0, -2.84, 14.92], [11.69, -2.19, 14.95], [8.77, -1.62, 14.94], [5.87, -1.15, 14.94], [2.95, -8.38, 14.92], [0.01, -7.76, 14.94], [10.71, -7.12, 14.96], [7.81, -6.6, 14.94], [4.89, -6.14, 14.93], [1.97, -5.62, 14.91], [12.35, -6.63, 16.36], [9.42, -6.05, 16.36], [6.5, -5.54, 16.36], [3.58, -5.03, 16.35], [0.66, -4.46, 16.35], [11.37, -3.86, 16.36], [8.45, -3.3, 16.36], [5.53, -2.8, 16.35], [2.61, -2.28, 16.35], [-0.32, -1.69, 16.36], [10.4, -1.09, 16.36], [7.48, -8.28, 16.36], [4.56, -7.78, 16.35], [1.64, -7.23, 16.35], [12.68, -4.98, 17.8], [9.75, -4.41, 17.8], [6.83, -3.89, 17.8], [3.91, -3.38, 17.8], [0.99, -2.81, 17.8], [11.7, -2.21, 17.8], [8.78, -1.66, 17.8], [5.86, -1.15, 17.8], [2.94, -8.34, 17.8], [0.01, -7.75, 17.8], [10.73, -7.16, 17.8], [7.8, -6.63, 17.8], [4.88, -6.12, 17.8], [1.96, -5.58, 17.8], [12.35, -6.63, 19.24], [9.43, -6.06, 19.24], [6.51, -5.55, 19.24], [3.58, -5.04, 19.24], [0.66, -4.46, 19.24], [11.38, -3.86, 19.24], [8.45, -3.31, 19.24], [5.53, -2.81, 19.24], [2.61, -2.28, 19.24], [-0.32, -1.69, 19.24], [10.4, -8.82, 19.24], [7.48, -8.29, 19.24], [4.56, -7.79, 19.24], [1.64, -7.23, 19.24], [11.83, -9.18, 12.65]]}, "run_times": ["search for forms and paths on the learned potential PET-MAD, 16 runs (128 to 189 atoms): 2 to 512 s each on 8 vCPUs (AMD EPYC, Intel Xeon).", "search for forms and paths on the learned potential PET-MAD (189 atoms): 7,295 s on 16 vCPUs (Intel Xeon).", "r²SCAN relaxations of forms, paths and saddles in the DFT code, 63 runs (188 to 189 atoms): 207 to 2,234 s each on 16 vCPUs (AMD EPYC, AMD EPYC 9755, Intel Xeon, Intel Xeon 6975P-C, Intel Xeon Platinum 8488C).", "r²SCAN single point, with a search for lower electronic states, in the DFT code, 22 runs (188 to 189 atoms): 58 to 74 s each on one H100.", "r²SCAN single point, with a search for lower electronic states, in the DFT code, 3 runs (128 to 188 atoms): 387 to 1,541 s each on 16 vCPUs (AMD EPYC).", "PBEsol stresses of the perfect crystal, for its lattice, in the DFT code (1 atoms): 5 s on 16 vCPUs (AMD EPYC).", "PBEsol single point, with a search for lower electronic states, in the DFT code, 8 runs (188 to 189 atoms): 30 to 36 s each on one H100.", "RPBE stresses of the perfect crystal, for its lattice, in the DFT code (1 atoms): 4 s on 16 vCPUs (AMD EPYC).", "RPBE single point, with a search for lower electronic states, in the DFT code, 8 runs (188 to 189 atoms): 30 to 39 s each on one H100.", "r²SCAN single point, with a search for lower electronic states, in the DFT code, 3 runs (129 to 188 atoms): 32 to 62 s each on one H200.", "PBEsol single point, with a search for lower electronic states, in the DFT code, 4 runs (128 to 188 atoms): 27 to 31 s each on one H200.", "RPBE single point, with a search for lower electronic states, in the DFT code, 4 runs (128 to 188 atoms): 20 to 40 s each on one H200.", "r²SCAN relaxations of forms, paths and saddles in the DFT code, 5 runs (128 to 129 atoms): 92 to 559 s each on 8 vCPUs (AMD EPYC).", "PBEsol single point, with a search for lower electronic states, in the DFT code (128 atoms): 217 s on 16 vCPUs (AMD EPYC).", "RPBE single point, with a search for lower electronic states, in the DFT code (128 atoms): 160 s on 16 vCPUs (AMD EPYC)."]}